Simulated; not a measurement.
{"formula": "CaPd5Si3", "space_group": "Pnma", "property": "plasma frequency and Fermi velocity", "method": {"name": "r²SCAN", "program": "The DFT code and BoltzTraP2 26.3.1", "known_error": "In our tests on 28 metals, its plasma frequencies missed the measured ones by 13% in the median and were mostly too high, most of all in the magnets Fe and FeSn, at 1.7 and 2.6 times the measured."}, "notes": ["BoltzTraP2 interpolated the bands from 1216 irreducible k-points. The sums over the Fermi surface are at 300 K, without spin–orbit coupling. The plasma frequency is Drude's, unscreened. All electrons are taken to have one mean free path λ, which isn't calculated. Correlations that make electrons heavier are left out."], "values": {"plasma_frequency_eV": 3.39, "rms_fermi_velocity_1e5_m_per_s": 4.43, "resistivity_times_mean_free_path_1e-16_ohm_m2": 20.5, "lowest_plasma_frequency_eV": 2.43, "highest_plasma_frequency_eV": 3.93, "resistivity_times_mean_free_path_along_best_axis_1e-16_ohm_m2": 15.3, "resistivity_times_mean_free_path_along_worst_axis_1e-16_ohm_m2": 36.0}, "structure": {"cell": {"a": 19.531, "b": 3.994, "c": 7.297}, "sites": [["Ca", "4c", 0.1429, 0.25, 0.1238], ["Pd", "4c", 0.0122, 0.25, 0.3776], ["Pd", "4c", 0.1162, 0.25, 0.6465], ["Pd", "4c", 0.297, 0.25, 0.9377], ["Pd", "4c", 0.2993, 0.25, 0.332], ["Pd", "4c", 0.4927, 0.25, 0.6263], ["Si", "4c", 0.2395, 0.25, 0.6343], ["Si", "4c", 0.4164, 0.25, 0.9071], ["Si", "4c", 0.4236, 0.25, 0.3501]], "relaxed_in": "r²SCAN", "starting_structure": "a guess, made by putting other elements into another crystal's structure, and relaxing or resizing it with learned potentials"}, "ground_state": {"method": "r²SCAN", "program": "dft", "energy_above_hull_meV_per_atom": 0, "magnetic_order": "none"}, "notes_on_the_results": {"notes": ["The plasma frequency is 3.93 eV along b, 3.60 along a and 2.43 along c, with a root mean square of 3.39. On their own k-mesh, these sums have 0.35 states per eV and atom at the Fermi level.", "The resistivity times λ is 15.3 × 10⁻¹⁶ Ω m² along b, 18.7 along a and 36.0 along c, with a harmonic mean of 20.5."]}, "run_times": {"this_property": ["r²SCAN single point with band energies, 13 runs (36 atoms, 100 k-points): from 18 s (bands at 36 k-points) to 7.2 min (bands at 320 k-points) on 16 vCPUs, summing to 37 min.", "BoltzTraP2, band interpolation and Boltzmann transport, 5 runs (36 atoms, 16 bands): from 3 s (36 irreducible k-points) to 14 s (1,216 irreducible k-points) on 4 vCPUs (AMD EPYC), summing to 30 s.", "Together these used 9.9 vCPU-hours."]}}